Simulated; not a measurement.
{"material": "P3₁21 Te(10-10) on I-42m Cu₂ZnGeS₄(110)", "family": "junctions of semiconductors and insulators", "design": {"substrate": "Cu2ZnGeS4", "film": "Te", "fit": 1}, "method": "One abrupt interface between two stoichiometric slabs in vacuum, at 0 K, with the film strained to the substrate. Indices are on the axes of each space group's standard setting. Each crystal was relaxed beforehand in r²SCAN+rVV10 in VASP. The learned potential PET-MAD ranked its faces and endings, and with D3 chose the arrangement, and but for magnetic metals and some other magnets set the film's thinning and inner displacements and each slab's far face, which DFT holds as they are. r²SCAN+rVV10 in our DFT code (PAW, 480 eV, dipole correction) relaxed up to 6 Å on each side of the interface, and the same atoms of each slab alone, for up to three pairs of endings. The values are those of the pair with the highest work of separation less the cost of its two cuts, which is the potential's less what the bare slabs gain in DFT. Band edges are those of the unstrained bulk crystals in HSE06, plus any spin–orbit shift from r²SCAN in VASP, lined up by the atoms' potentials in each slab's middle, and followed to the interface along any field there.", "check_against_measurements": {"summary": "The valence offsets were compared with published measurements on 103 pairs, whatever face was measured, and the conduction offsets on 40, many of them derived from measured gaps. They were 0.91 and 0.93 eV off (root mean square). Half of the valence offsets were within 0.38 eV, but 19 missed by over 1 eV, and the worst by 3.9 eV. Sorted afterwards, those with a face that is said to be made neutral by a partly filled plane, or with a warning of a field, did no better than predicting no change, and those with a gap of over 6 eV were about 1.2 eV off. The work and the dipole are unchecked. About a fifth of the library was added after this comparison: most of its magnets, ordered alloys and semimetals, every crystal of over 24 atoms, and those with Pr, Nd or a noble gas.", "properties": {"valence offset": {"bar": "missed, with a mean error in a change of 0.92 eV, against a bar of 0.35 and 1.76 for predicting no change", "least_change_taken_as_resolved": "0.95 eV"}, "conduction offset": {"bar": "missed, with a mean error in a change of 0.70 eV, against a bar of 0.35 and 1.42 for predicting no change", "least_change_taken_as_resolved": "0.95 eV"}}}, "known_limit": "An outer plane is only partly filled on Cu₂ZnGeS₄(110) (which keeps CuS of a plane of Cu₂S₂). Such a face's bare levels may be far from a real surface's, and so may the line-up where the crystals hardly bond. The comparison with measurements didn't count these among its partly filled polar planes. Our DFT code often warns that a k-mesh, which is shifted off Γ, lacks the crystal's symmetry. For 107 bulk crystals with that warning, the HSE06 gaps were within 0.1 eV of VASP's. Its effect on the slabs is untested.", "warnings": ["Nothing tests whether the two crystals would react, or whether this interface could be grown. Other faces, endings or oxygen contents can give very different values."], "substrate": {"formula": "Cu2ZnGeS4", "space_group": "I-42m", "lattice_lengths_A": [5.262, 5.262, 10.58], "face": "(110)", "cells_in_the_ending": 1, "outer_planes_before_relaxing": "CuS, ZnGeS₂ at 1.9 Å", "hse06_gap_eV": 1.66, "r2scan_rvv10_gap_without_spin_orbit_coupling_eV": 0.8, "spin_orbit_coupling_included": true, "bare_ionisation_energy_eV": 6.16, "bare_electron_affinity_eV": 4.49}, "film": {"formula": "Te", "space_group": "P3_121", "lattice_lengths_A": [4.467, 4.467, 5.95], "face": "(10-10)", "cells_in_the_ending": 1, "outer_planes_before_relaxing": "Te, Te at 1.0 Å, Te at 2.1 Å", "note": "The lattice lengths are the unstrained crystal's, and the bare levels the strained film's.", "hse06_gap_eV": 0.41, "r2scan_rvv10_gap_without_spin_orbit_coupling_eV": 0.34, "spin_orbit_coupling_included": true, "bare_ionisation_energy_eV": 4.72, "bare_electron_affinity_eV": 4.31}, "fit": "3 cells of Te(10-10) on 2 of Cu₂ZnGeS₄(110), with [1-21-3] along [1-10], in 78.7 Å² and 150 atoms; the film is strained by +2.3% and −3.5% in the plane and −0.2% along its normal", "values": {"valence_offset_eV": 0.69, "conduction_offset_eV": -0.56, "work_of_separation_J_per_m2": 0.45, "shortest_distance_across_A": 2.5, "interface_dipole_eV": -0.75, "alignment": "straddling (type I), with the lower conduction edge in Te and the higher valence edge in Te"}, "standard_errors": {}, "definitions": {"valence_offset_eV": "The film's valence edge less the substrate's.", "conduction_offset_eV": "The film's conduction edge less the substrate's.", "work_of_separation_J_per_m2": "The energy to part the interface into two relaxed slabs, with the film still strained.", "shortest_distance_across_A": "The shortest distance between an atom of the substrate and one of the film.", "interface_dipole_eV": "How far joining raises the film's levels against the substrate's, from where a common vacuum level puts them."}, "search": ["the learned potential PET-MAD, with D3's dispersion, relaxed 32 placings, and has a work of separation of 0.47 J/m² for this one", "Cu₂ZnGeS₄ ends, before relaxing and in one cell of its face, in CuS, ZnGeS₂ at 1.9 Å", "Te ends, before relaxing and in one cell of its face, in Te, Te at 1.0 Å, Te at 2.1 Å", "Te is chiral, and the search may have laid it in either hand"], "other_endings": [], "bonding": "shortest distance across 2.50 Å (Te–Cu, the film's atom first); contacts within 1.17 times their covalent radii and 0.7 Å of both atoms' shortest: Te–Cu 3.8 per nm² at 2.50–3.14 Å", "structure": {"cell_A": [[4.282, 6.087, 0.0], [-8.654, 6.087, 0.0], [0.0, 0.0, 60.48]], "symbols": "Cu S Zn Ge S S S Cu Cu S Zn Ge S S S Cu Cu S Zn Ge S S S Cu Cu S Zn Ge S S S Cu Cu S Zn Ge S S S Cu Cu S Zn Ge S S S Cu Cu S Zn Ge S S S Cu Cu S Zn Ge S S S Cu Cu S Zn Ge S S S Cu Cu S Zn Ge S S S Cu Cu S Zn Ge S S S Cu Cu S Zn Ge S S S Cu Te Te Te Te Te Te Te Te Te Te Te Te Te Te Te Te Te Te Te Te Te Te Te Te Te Te Te Te Te Te Te Te Te Te Te Te Te Te Te Te Te Te Te Te Te Te Te Te Te Te Te Te Te Te", "substrate_atoms": 96, "positions_from_the_learned_potential_A": [[-0.78, 3.65, 8.07], [-1.23, 5.56, 7.34], [1.93, 3.35, 9.83], [-2.18, 6.0, 9.23], [2.1, 5.49, 9.18], [-0.02, 2.22, 9.43], [-1.11, 5.36, 11.15], [1.1, 5.99, 11.14], [-1.1, 3.1, 11.25], [-5.4, 8.33, 11.32], [-2.19, 6.09, 13.1], [-6.51, 9.13, 13.1], [0.0, 2.34, 13.1], [2.08, 5.29, 13.1], [-5.41, 8.36, 14.9], [-1.09, 3.04, 14.96], [1.05, 6.09, 14.96], [-1.09, 5.31, 15.01], [-6.51, 9.13, 16.82], [-2.19, 6.09, 16.82], [2.14, 5.39, 16.82], [-0.06, 2.25, 16.82], [-1.09, 5.31, 18.62], [1.05, 6.09, 18.68], [-1.09, 3.04, 18.68], [-5.41, 8.36, 18.73], [-2.19, 6.09, 20.54], [-6.51, 9.13, 20.54], [0.0, 2.34, 20.54], [2.08, 5.29, 20.54], [-5.41, 8.36, 22.34], [-1.09, 3.04, 22.4], [1.05, 6.09, 22.4], [-1.09, 5.31, 22.45], [-6.51, 9.13, 24.27], [-2.19, 6.09, 24.24], [2.14, 5.39, 24.25], [-0.06, 2.25, 24.29], [-1.1, 5.31, 26.05], [1.03, 6.13, 26.11], [-1.04, 2.96, 26.23], [-5.38, 8.39, 26.16], [-0.25, 0.29, 27.54], [-6.48, 9.03, 28.04], [-0.01, 2.43, 28.18], [2.07, 5.27, 27.95], [-5.47, 8.54, 29.89], [-4.62, 6.53, 29.93], [-2.96, 9.74, 8.07], [-7.7, 5.56, 7.34], [-4.54, 3.35, 9.83], [-4.36, 12.09, 9.23], [-4.36, 5.49, 9.18], [-2.21, 8.31, 9.43], [-7.57, 5.36, 11.15], [-5.37, 5.99, 11.14], [-3.29, 9.19, 11.25], [1.07, 8.33, 11.32], [-8.65, 6.09, 13.1], [-4.33, 3.04, 13.1], [-2.18, 8.43, 13.1], [-4.39, 5.29, 13.1], [-3.23, 2.27, 14.9], [-3.28, 9.13, 14.96], [-5.42, 6.09, 14.96], [-7.55, 5.31, 15.01], [-0.05, 9.13, 16.82], [-8.65, 6.09, 16.82], [-4.32, 5.39, 16.82], [-2.25, 8.34, 16.82], [-7.55, 5.31, 18.62], [-5.42, 6.09, 18.68], [-3.28, 9.13, 18.68], [-3.23, 2.27, 18.73], [-8.65, 6.09, 20.54], [-0.05, 9.13, 20.54], [-2.18, 8.43, 20.54], [-4.39, 5.29, 20.54], [-3.23, 2.27, 22.34], [-3.28, 9.13, 22.4], [-5.42, 6.09, 22.4], [-7.55, 5.31, 22.45], [-0.06, 9.13, 24.25], [-8.65, 6.09, 24.24], [-4.33, 5.39, 24.26], [-2.27, 8.34, 24.3], [-3.27, 11.38, 26.05], [-5.43, 6.13, 26.1], [-3.18, 9.02, 26.3], [-3.24, 2.31, 26.13], [-2.43, 6.43, 27.54], [-4.23, 3.07, 28.03], [-2.12, 8.55, 28.25], [-4.43, 5.37, 28.01], [-2.98, 2.6, 29.71], [1.39, 6.53, 29.62], [-0.76, 1.23, 53.14], [-2.45, 3.28, 52.23], [-0.72, 5.32, 51.14], [1.45, 7.46, 49.23], [-0.23, 3.43, 48.24], [-2.82, 5.47, 47.21], [-0.66, 1.4, 45.38], [-2.39, 3.43, 44.37], [-0.67, 5.47, 43.35], [1.47, 7.49, 41.52], [-0.23, 3.43, 40.51], [-2.82, 5.47, 39.49], [-0.66, 1.4, 37.66], [-2.39, 3.43, 36.65], [-0.67, 5.47, 35.63], [1.37, 7.68, 33.78], [-0.28, 3.47, 32.64], [-2.99, 5.65, 31.69], [-5.11, 7.31, 53.14], [1.86, 3.28, 52.23], [3.59, 5.32, 51.14], [-7.18, 7.46, 49.23], [-4.58, 9.51, 48.24], [1.49, 5.47, 47.21], [-5.0, 7.49, 45.38], [1.92, 3.43, 44.37], [3.64, 5.47, 43.35], [-7.16, 7.49, 41.52], [-4.58, 9.51, 40.51], [1.49, 5.47, 39.49], [-5.0, 7.49, 37.66], [1.92, 3.43, 36.65], [3.64, 5.49, 35.63], [-7.19, 7.6, 33.71], [-4.53, 9.68, 32.86], [1.54, 5.52, 31.89], [-0.79, 7.31, 53.14], [-2.48, 9.37, 52.23], [-5.03, 5.32, 51.14], [-2.86, 7.46, 49.23], [-4.55, 3.43, 48.24], [-7.14, 5.47, 47.21], [-0.69, 7.49, 45.38], [-2.42, 9.51, 44.37], [-4.98, 5.47, 43.35], [-2.85, 7.49, 41.52], [-4.55, 3.43, 40.51], [-7.14, 5.47, 39.49], [-0.69, 7.49, 37.66], [-2.42, 9.51, 36.65], [-5.0, 5.49, 35.61], [-2.81, 7.63, 33.77], [-4.72, 3.55, 32.74], [-7.22, 5.61, 31.67]], "relaxed_positions_A": [[-0.78, 3.65, 8.07], [-1.23, 5.56, 7.34], [1.93, 3.35, 9.83], [-2.18, 6.0, 9.23], [2.1, 5.49, 9.18], [-0.02, 2.22, 9.43], [-1.11, 5.36, 11.15], [1.1, 5.99, 11.14], [-1.1, 3.1, 11.25], [-5.4, 8.33, 11.32], [-2.19, 6.09, 13.1], [-6.51, 9.13, 13.1], [0.0, 2.34, 13.1], [2.08, 5.29, 13.1], [-5.41, 8.36, 14.9], [-1.09, 3.04, 14.96], [1.05, 6.09, 14.96], [-1.09, 5.31, 15.01], [-6.51, 9.13, 16.82], [-2.19, 6.09, 16.82], [2.14, 5.39, 16.82], [-0.06, 2.25, 16.82], [-1.09, 5.31, 18.62], [1.05, 6.09, 18.68], [-1.09, 3.04, 18.68], [-5.41, 8.36, 18.73], [-2.19, 6.09, 20.54], [-6.51, 9.13, 20.54], [0.0, 2.34, 20.54], [2.08, 5.29, 20.54], [-5.41, 8.36, 22.34], [-1.09, 3.04, 22.4], [1.05, 6.09, 22.4], [-1.09, 5.31, 22.45], [-6.51, 9.14, 24.26], [-2.19, 6.09, 24.24], [2.13, 5.4, 24.26], [-0.07, 2.26, 24.29], [-1.11, 5.32, 26.07], [1.03, 6.13, 26.13], [-1.05, 2.99, 26.24], [-5.39, 8.4, 26.15], [-0.26, 0.28, 27.56], [-6.47, 9.02, 28.04], [-0.0, 2.42, 28.17], [2.06, 5.26, 27.96], [-5.43, 8.57, 29.88], [-4.69, 6.51, 29.99], [-2.96, 9.74, 8.07], [-7.7, 5.56, 7.34], [-4.54, 3.35, 9.83], [-4.36, 12.09, 9.23], [-4.36, 5.49, 9.18], [-2.21, 8.31, 9.43], [-7.57, 5.36, 11.15], [-5.37, 5.99, 11.14], [-3.29, 9.19, 11.25], [1.07, 8.33, 11.32], [-8.65, 6.09, 13.1], [-4.33, 3.04, 13.1], [-2.18, 8.43, 13.1], [-4.39, 5.29, 13.1], [-3.23, 2.27, 14.9], [-3.28, 9.13, 14.96], [-5.42, 6.09, 14.96], [-7.55, 5.31, 15.01], [-0.05, 9.13, 16.82], [-8.65, 6.09, 16.82], [-4.32, 5.39, 16.82], [-2.25, 8.34, 16.82], [-7.55, 5.31, 18.62], [-5.42, 6.09, 18.68], [-3.28, 9.13, 18.68], [-3.23, 2.27, 18.73], [-8.65, 6.09, 20.54], [-0.05, 9.13, 20.54], [-2.18, 8.43, 20.54], [-4.39, 5.29, 20.54], [-3.23, 2.27, 22.34], [-3.28, 9.13, 22.4], [-5.42, 6.09, 22.4], [-7.55, 5.31, 22.45], [-0.06, 9.14, 24.25], [-8.66, 6.09, 24.24], [-4.34, 5.4, 24.27], [-2.27, 8.35, 24.3], [-3.27, 11.39, 26.05], [-5.43, 6.13, 26.14], [-3.2, 9.05, 26.29], [-3.24, 2.32, 26.15], [-2.47, 6.42, 27.55], [-4.24, 3.06, 28.04], [-2.13, 8.55, 28.24], [-4.45, 5.36, 28.05], [-3.03, 2.59, 29.75], [1.41, 6.51, 29.64], [-0.74, 1.24, 53.05], [-2.42, 3.29, 52.14], [-0.7, 5.33, 51.05], [1.47, 7.47, 49.14], [-0.21, 3.44, 48.14], [-2.8, 5.48, 47.12], [-0.63, 1.41, 45.29], [-2.36, 3.44, 44.28], [-0.64, 5.48, 43.26], [1.49, 7.5, 41.43], [-0.21, 3.44, 40.42], [-2.8, 5.48, 39.4], [-0.63, 1.41, 37.57], [-2.36, 3.44, 36.56], [-0.62, 5.5, 35.56], [1.44, 7.63, 33.76], [-0.34, 3.42, 32.72], [-3.0, 5.64, 31.69], [-5.08, 7.32, 53.05], [1.89, 3.29, 52.14], [3.62, 5.33, 51.05], [-7.15, 7.47, 49.14], [-4.55, 9.53, 48.14], [1.51, 5.48, 47.12], [-4.98, 7.5, 45.29], [1.95, 3.44, 44.28], [3.67, 5.48, 43.26], [-7.13, 7.5, 41.43], [-4.55, 9.53, 40.42], [1.51, 5.48, 39.4], [-4.98, 7.5, 37.57], [1.95, 3.44, 36.56], [3.71, 5.5, 35.54], [-7.13, 7.58, 33.69], [-4.57, 9.65, 32.87], [1.53, 5.48, 31.91], [-0.77, 7.32, 53.05], [-2.45, 9.38, 52.14], [-5.01, 5.33, 51.05], [-2.84, 7.47, 49.14], [-4.52, 3.44, 48.14], [-7.11, 5.48, 47.12], [-0.66, 7.5, 45.29], [-2.39, 9.53, 44.28], [-4.95, 5.48, 43.26], [-2.82, 7.5, 41.43], [-4.52, 3.44, 40.42], [-7.11, 5.48, 39.4], [-0.66, 7.5, 37.57], [-2.39, 9.53, 36.56], [-4.93, 5.51, 35.52], [-2.78, 7.62, 33.74], [-4.73, 3.52, 32.79], [-7.19, 5.61, 31.68]], "largest_force_eV_per_A": 0.032}, "run_times": ["structure search with the learned potential PET-MAD and D3 (150 atoms): 216 s on 16 vCPUs (AMD EPYC).", "r²SCAN+rVV10 potentials and edges of a bulk crystal in our DFT code, 2 runs (3 to 8 atoms): 4 to 7 s each on 16 vCPUs (AMD EPYC).", "HSE06 band edges of a bulk crystal in our DFT code, 2 runs (3 to 8 atoms): 7 to 18 s each on 16 vCPUs (AMD EPYC).", "r²SCAN+rVV10 relaxation of a slab in our DFT code, 3 runs (54 to 150 atoms): 72 to 971 s each on 16 vCPUs (AMD EPYC).", "r²SCAN+rVV10 single point of a slab in our DFT code, 3 runs (54 to 150 atoms): 62 to 221 s each on 16 vCPUs (AMD EPYC)."]}